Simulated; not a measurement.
{"series": "Selective deposition: ZnEt₂ [diethylzinc] on a layer of each inhibitor on bare TiN(100)", "what_changes": "the inhibitor", "about": "These values are gathered from the members' own records, and the series may have further members that aren't given here. A pair of members is compared in the methods that have both. The methods disagree on it if two put it in opposite orders, each by more than any stated margin, and it's otherwise too close to tell if one is within that margin. Signs are counted likewise. A percentage is null where the mean size is within the margin. Agreement between methods doesn't show that they're right.", "quantities": [{"quantity": "the whole precursor's adsorption energy on the full layer, in eV", "methods_and_checks": ["Plane-wave PAW DFT on slabs in the DFT code. Learned potentials proposed the structures, r²SCAN+rVV10 converged them, and any other method is a single point on those. Energies have no zero-point terms. Each member has the fastest of its searched reactions, by transition-state theory at 250 °C and 10 Pa, so the sort can change along the series. A product can fall back until its by-product leaves, or until a further step uses it up, which is assumed to take a second. An H atom that splits off an arriving molecule on a metal is assumed not to return. The layer is one packing in a small periodic cell, on an ideal slab, and a missing molecule repeats in every cell. A real layer has a range of gaps, and boundaries and dirt, and can spread aside to make room. A co-reactant can also change it, as by hydrolysing a silane's remaining ligands. So these numbers don't say whether a real film grows. No barrier in a layer has been checked against a measurement. Forty cases on layers were searched again, from another seed and with twice the effort. In r²SCAN+rVV10, 76 bound states moved by 0.06 eV on average (5% of the binding), and three were lower by 0.2 to 0.9 eV. 126 reactions' tops moved by 0.15 eV (13% of their mean distance from the gas's level): 12 were lower by 0.2 to 1.3 eV, and 14 higher by 0.2 to 1.0. So the fastest rate at 250 °C moved over a hundredfold on 17 of 75 faces. Both searches share their potentials and their rules for sites, and can miss the same path. These are calculated steps on ideal slabs, and no forecast of whether or where a film grows, even where the methods agree. A rule that we built on such steps called 22 of 50 published cases of selective deposition rightly (44%), where always saying “no selectivity” gets 25."], "members": [{"member": "BuSH [butanethiol]", "r²SCAN+rVV10": -0.42, "rev-vdW-DF2": -0.32, "optB88-vdW": -0.48}, {"member": "aniline", "r²SCAN+rVV10": -0.51, "rev-vdW-DF2": -0.38, "optB88-vdW": -0.56}], "agreement": {"margin": 0.1, "all methods": {"on_each_member's_sign": {"agree": 2, "disagree": 0}, "on_each_pair's_order": {"agree": 0, "disagree": 0, "too_close_to_tell": 1}}, "rev-vdW-DF2 against r²SCAN+rVV10": {"on_each_member's_sign": {"agree": 2, "disagree": 0}, "on_each_pair's_order": {"agree": 0, "disagree": 0, "too_close_to_tell": 1}, "mean_difference": 0.115, "mean_absolute_difference_as_percent_of_the_mean_size": 24.7, "mean_absolute_difference_in_changes_between_members_as_percent_of_their_mean_size": null}, "optB88-vdW against r²SCAN+rVV10": {"on_each_member's_sign": {"agree": 2, "disagree": 0}, "on_each_pair's_order": {"agree": 0, "disagree": 0, "too_close_to_tell": 1}, "mean_difference": -0.055, "mean_absolute_difference_as_percent_of_the_mean_size": 11.8, "mean_absolute_difference_in_changes_between_members_as_percent_of_their_mean_size": null}}}, {"quantity": "the energy of the fastest reaction's top on the full layer, from the reactants, in eV"}, {"quantity": "the whole precursor's adsorption energy on the layer with one molecule missing, in eV", "methods_and_checks": ["Plane-wave PAW DFT on slabs in the DFT code. Learned potentials proposed the structures, r²SCAN+rVV10 converged them, and any other method is a single point on those. Energies have no zero-point terms. Each member has the fastest of its searched reactions, by transition-state theory at 250 °C and 10 Pa, so the sort can change along the series. A product can fall back until its by-product leaves, or until a further step uses it up, which is assumed to take a second. An H atom that splits off an arriving molecule on a metal is assumed not to return. The layer is one packing in a small periodic cell, on an ideal slab, and a missing molecule repeats in every cell. A real layer has a range of gaps, and boundaries and dirt, and can spread aside to make room. A co-reactant can also change it, as by hydrolysing a silane's remaining ligands. So these numbers don't say whether a real film grows. No barrier in a layer has been checked against a measurement. Forty cases on layers were searched again, from another seed and with twice the effort. In r²SCAN+rVV10, 76 bound states moved by 0.06 eV on average (5% of the binding), and three were lower by 0.2 to 0.9 eV. 126 reactions' tops moved by 0.15 eV (13% of their mean distance from the gas's level): 12 were lower by 0.2 to 1.3 eV, and 14 higher by 0.2 to 1.0. So the fastest rate at 250 °C moved over a hundredfold on 17 of 75 faces. Both searches share their potentials and their rules for sites, and can miss the same path. These are calculated steps on ideal slabs, and no forecast of whether or where a film grows, even where the methods agree. A rule that we built on such steps called 22 of 50 published cases of selective deposition rightly (44%), where always saying “no selectivity” gets 25."], "members": [{"member": "BuSH [butanethiol]", "r²SCAN+rVV10": -0.51, "rev-vdW-DF2": -0.43, "optB88-vdW": -0.64}, {"member": "aniline", "r²SCAN+rVV10": -1.01, "rev-vdW-DF2": -0.72, "optB88-vdW": -0.96}], "agreement": {"margin": 0.1, "all methods": {"on_each_member's_sign": {"agree": 2, "disagree": 0}, "on_each_pair's_order": {"agree": 1, "disagree": 0}}, "rev-vdW-DF2 against r²SCAN+rVV10": {"on_each_member's_sign": {"agree": 2, "disagree": 0}, "on_each_pair's_order": {"agree": 1, "disagree": 0}, "mean_difference": 0.185, "mean_absolute_difference_as_percent_of_the_mean_size": 24.3, "mean_absolute_difference_in_changes_between_members_as_percent_of_their_mean_size": 42.0}, "optB88-vdW against r²SCAN+rVV10": {"on_each_member's_sign": {"agree": 2, "disagree": 0}, "on_each_pair's_order": {"agree": 1, "disagree": 0}, "mean_difference": -0.04, "mean_absolute_difference_as_percent_of_the_mean_size": 11.8, "mean_absolute_difference_in_changes_between_members_as_percent_of_their_mean_size": 36.0}}}, {"quantity": "the energy of the fastest reaction's top on the layer with one molecule missing, from the reactants, in eV"}]}